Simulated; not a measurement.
{"formula": "RbLa(SO4)2", "space_group": "P2/c", "property": "orbital make-up of the electronic states", "method": {"name": "r²SCAN, with Löwdin's projections of the states", "program": "our DFT code", "known_error": "In our tests on 61 crystals, our DFT code and VASP agreed within 0.05 eV on a centre and 1 point on a share nine times in ten, but another choice of orbitals often changes a share by 10 to 60% of itself, and typically moves a centre by 0.1 eV, or by 0.3 for an early metal's d and 0.7 for a metal's p."}, "notes": ["Our DFT code projects the states on free atoms' orbitals, made orthogonal by Löwdin's method, and our own script averages over energy, so counts and shares are approximate.", "A shell's centre is the mean energy of the middle 80% of its filled states, over all its element's atoms, and its marks are the means around their 10% and 90% points. Its count includes its share of the bonds, so a formally empty shell has one too.", "What a shell has below the lowest energy that is counted, as in the 2s bands of N, O and F, is left out, so its count can be short.", "Energies are from the valence-band top, and states are counted down to −12 eV, or −17 for Rb 4p. A shell may have gaps between its marks, so its centre is a mean and needn't be a level. Weight in a distant band can pull a mark far out, and the centre too.", "The shares of the highest filled and the lowest empty state are means over any states that are degenerate with them. Those within 0.3 eV can differ, since a flatter band nearby can outweigh that state.", "The rest of the states lies in shells that aren't named, such as most elements' outer s, or in no orbital, as between the atoms. Most metals' empty p shells aren't projected on, so their neighbours' counts and shares take in part of that weight.", "The d shell of La is wide enough to take in part of the neighbours' states, so its weight in the filled states can be too high.", "The f shell of La is empty in the free atom, so its count is mixed in from other states, and its weight in the filled states depends much on the projection.", "r²SCAN puts the empty f levels of La too low, so their share of the lowest empty states can be too high.", "These states are calculated without spin–orbit coupling, which would split Rb 4p.", "The remaining notes are on the crystal's structure and ground state.", "The gap in r²SCAN is typically 20 to 30% too narrow, by our tests."], "caution": "The crystal's structure or ground state is in some doubt; see the notes after the results.", "values": {"filled_shells": {"Rb 4p": {"electrons_per_atom": 6.0, "centre_eV": -7.76, "lower_mark_eV": -8.0, "upper_mark_eV": -7.5}, "La 5d": {"electrons_per_atom": 1.1, "centre_eV": -3.69, "lower_mark_eV": -7.5, "upper_mark_eV": -0.6}, "La 4f": {"electrons_per_atom": 0.2, "centre_eV": -2.17, "lower_mark_eV": -6.3, "upper_mark_eV": -0.2}, "S 3p": {"electrons_per_atom": 1.2, "centre_eV": -5.78, "lower_mark_eV": -6.3, "upper_mark_eV": -4.0}, "O 2p": {"electrons_per_atom": 4.8, "centre_eV": -2.49, "lower_mark_eV": -6.3, "upper_mark_eV": -0.2}}, "shares_within_0.3_eV_of_the_valence_band_top_percent": {"O 2p": 98, "La 5d": 1, "the rest": 1}, "shares_within_0.3_eV_of_the_conduction_band_bottom_percent": {"La 4f": 97, "La 5d": 1, "O 2p": 1, "the rest": 1}, "shares_of_the_highest_filled_state_percent": {"O 2p": 98, "La 4f": 1, "the rest": 1}, "shares_of_the_lowest_empty_state_percent": {"La 4f": 96, "La 5d": 2, "O 2p": 1, "the rest": 1}}, "structure": {"cell": {"a": 8.917, "b": 5.368, "c": 8.029, "beta": 94.78}, "sites": [["Rb", "2e", 0, 0.2012, 0.25], ["La", "2f", 0.5, 0.1258, 0.25], ["S", "4g", 0.2738, 0.3039, 0.8431], ["O", "4g", 0.1364, 0.294, 0.9265], ["O", "4g", 0.2679, 0.1395, 0.6938], ["O", "4g", 0.3092, 0.4371, 0.2955], ["O", "4g", 0.4083, 0.2066, 0.9526]], "relaxed_in": "r²SCAN", "starting_structure": "a guess, made by putting other elements into another crystal's structure, and relaxing or resizing it with learned potentials"}, "ground_state": {"method": "r²SCAN", "program": "our DFT code", "energy_above_hull_meV_per_atom": 19, "magnetic_order": "none"}, "notes_on_the_results": {"notes": ["The highest energy at which Rb 4p holds most of the states is −7.46 eV, and the next band begins 0.85 eV above that.", "The remaining notes are on the crystal's structure and ground state.", "The crystal lies 19 meV per atom above another structure of this formula, one built by analogy with a form of RbEuS₂O₈, in space group C2/c."]}, "run_times": {"this_property": ["Our DFT code, r²SCAN single point with density of states (24 atoms, 45 k-points, 539-point k-mesh for the density of states): 69 s on 16 vCPUs (Intel Xeon)."]}}